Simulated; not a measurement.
{"material": "Pmn2₁ Cu₂CdSiS₄(110) on P6₃mc ZnO(10-10)", "family": "junctions of semiconductors and insulators", "design": {"substrate": "ZnO", "film": "Cu2CdSiS4", "fit": 1}, "method": "One abrupt interface between two stoichiometric slabs in vacuum, at 0 K, with the film strained to the substrate. Indices are on the axes of each space group's standard setting. Each crystal was relaxed beforehand in r²SCAN+rVV10 in VASP. The learned potential PET-MAD ranked its faces and endings, and with D3 chose the arrangement, and but for magnetic metals and some other magnets set the film's thinning and inner displacements and each slab's far face, which DFT holds as they are. r²SCAN+rVV10 in our DFT code (PAW, 480 eV, dipole correction) relaxed up to 6 Å on each side of the interface, and the same atoms of each slab alone, for up to three pairs of endings. The values are those of the pair with the highest work of separation less the cost of its two cuts, which is the potential's less what the bare slabs gain in DFT. Band edges are those of the unstrained bulk crystals in HSE06, plus any spin–orbit shift from r²SCAN in VASP, lined up by the atoms' potentials in each slab's middle, and followed to the interface along any field there.", "check_against_measurements": {"summary": "The valence offsets were compared with published measurements on 103 pairs, whatever face was measured, and the conduction offsets on 40, many of them derived from measured gaps. They were 0.91 and 0.93 eV off (root mean square). Half of the valence offsets were within 0.38 eV, but 19 missed by over 1 eV, and the worst by 3.9 eV. Sorted afterwards, those with a face that is said to be made neutral by a partly filled plane, or with a warning of a field, did no better than predicting no change, and those with a gap of over 6 eV were about 1.2 eV off. The work and the dipole are unchecked. About a fifth of the library was added after this comparison: most of its magnets, ordered alloys and semimetals, every crystal of over 24 atoms, and those with Pr, Nd or a noble gas.", "properties": {"valence offset": {"bar": "missed, with a mean error in a change of 0.92 eV, against a bar of 0.35 and 1.76 for predicting no change", "least_change_taken_as_resolved": "0.95 eV"}, "conduction offset": {"bar": "missed, with a mean error in a change of 0.70 eV, against a bar of 0.35 and 1.42 for predicting no change", "least_change_taken_as_resolved": "0.95 eV"}}}, "warnings": ["Nothing tests how far the two crystals would react in time, or whether this interface could be grown. Other faces, endings or oxygen contents can give very different values."], "caution": "Some of these results are doubtful; see the notes after them.", "substrate": {"formula": "ZnO", "space_group": "P6_3mc", "lattice_lengths_A": [3.232, 3.232, 5.202], "face": "(10-10)", "cells_in_the_ending": 1, "outer_planes_before_relaxing": "ZnO, ZnO at 0.9 Å, ZnO at 2.8 Å", "on_the_relaxed_bare_face": "each element's outermost atom lies at a depth of 0.0 Å for O and 0.3 Å for Zn", "hse06_gap_eV": 2.52, "r2scan_rvv10_gap_without_spin_orbit_coupling_eV": 1.19, "spin_orbit_coupling_included": true, "bare_ionisation_energy_eV": 7.07, "bare_electron_affinity_eV": 4.55}, "film": {"formula": "Cu2CdSiS4", "space_group": "Pmn2_1", "lattice_lengths_A": [7.579, 6.415, 6.223], "face": "(110)", "cells_in_the_ending": 1, "outer_planes_before_relaxing": "CdS, CuS at 0.4 Å, CuS at 1.2 Å, SiS at 1.7 Å", "on_the_relaxed_bare_face": "each element's outermost atom lies at a depth of 0.0 Å for S, 0.7 Å for Cd, 0.9 Å for Cu and 1.5 Å for Si", "note": "The lattice lengths are the unstrained crystal's, and the bare levels the strained film's.", "hse06_gap_eV": 2.36, "r2scan_rvv10_gap_without_spin_orbit_coupling_eV": 1.44, "spin_orbit_coupling_included": true, "bare_ionisation_energy_eV": 5.84, "bare_electron_affinity_eV": 3.48}, "fit": "1 cell of Cu₂CdSiS₄(110) on 4 of ZnO(10-10), with [001] along [1-210], in 67.3 Å² and 208 atoms; the film is strained by +4.8% and +3.9% in the plane and −4.0% along its normal", "values": {"valence_offset_eV": 1.04, "conduction_offset_eV": 0.88, "work_of_separation_J_per_m2": 0.66, "shortest_distance_across_A": 1.85, "interface_dipole_eV": -0.19, "alignment": "staggered (type II), with the lower conduction edge in ZnO and the higher valence edge in Cu₂CdSiS₄"}, "standard_errors": {}, "definitions": {"valence_offset_eV": "The film's valence edge less the substrate's.", "conduction_offset_eV": "The film's conduction edge less the substrate's.", "work_of_separation_J_per_m2": "The energy to part the interface into two relaxed slabs, with the film still strained.", "shortest_distance_across_A": "The shortest distance between an atom of the substrate and one of the film.", "interface_dipole_eV": "How far joining raises the film's levels against the substrate's, from where a common vacuum level puts them."}, "search": ["the learned potential PET-MAD, with D3's dispersion, relaxed 32 placings, and has a work of separation of 0.65 J/m² for this one", "ZnO ends, before relaxing and in one cell of its face, in ZnO, ZnO at 0.9 Å, ZnO at 2.8 Å", "Cu₂CdSiS₄ ends, before relaxing and in one cell of its face, in CdS, CuS at 0.4 Å, CuS at 1.2 Å, SiS at 1.7 Å"], "other_endings": [], "bonding": "shortest distance across 1.85 Å (Cu–O, the film's atom first); contacts within 1.17 times their covalent radii and 0.7 Å of both atoms' shortest: Cu–O 1.5 per nm² at 1.85 Å, Cd–O 1.5 per nm² at 2.21 Å, S–Zn 4.5 per nm² at 2.36–2.64 Å", "structure": {"cell_A": [[6.464, 0.0, 0.0], [0.0, 10.404, 0.0], [0.0, 0.0, 57.6]], "symbols": "Zn O Zn O Zn O Zn O Zn O Zn O Zn O Zn O Zn O Zn O Zn O Zn O Zn O Zn O Zn O Zn O Zn O Zn O Zn O Zn O Zn O Zn O Zn O Zn O Zn O Zn O Zn O Zn O Zn O Zn O Zn O Zn O Zn O Zn O Zn O Zn O Zn O Zn O Zn O Zn O Zn O Zn O Zn O Zn O Zn O Zn O Zn O Zn O Zn O Zn O Zn O Zn O Zn O Zn O Zn O Zn O Zn O Zn O Zn O Zn O Zn O Zn O Zn O Zn O Cd S Cu S Cu S Si S S Si S Cu S Cu S Cd Cd S Cu S Cu S Si S S Si S Cu S Cu S Cd Cd S Cu S Cu S Si S S Si S Cu S Cu S Cd Cd S Cu S Cu S Si S S Si S Cu S Cu S Cd Cd S Cu S Cu S Si S S Si S Cu S Cu S Cd", "substrate_atoms": 128, "positions_from_the_learned_potential_A": [[1.61, 10.23, 6.89], [1.61, 3.22, 6.56], [3.23, 2.61, 7.36], [3.23, 0.64, 7.49], [3.23, 10.4, 9.39], [3.23, 3.23, 9.32], [1.62, 2.62, 10.24], [1.61, 0.64, 10.27], [1.62, 0.0, 12.12], [1.62, 3.23, 12.12], [3.23, 2.6, 13.06], [3.23, 0.63, 13.06], [3.23, 0.0, 14.92], [3.23, 3.23, 14.92], [1.62, 2.6, 15.86], [1.62, 0.63, 15.86], [1.62, 0.0, 17.72], [1.62, 3.23, 17.72], [3.23, 2.6, 18.66], [3.23, 0.63, 18.66], [3.23, 0.0, 20.52], [3.23, 3.23, 20.52], [1.62, 2.6, 21.45], [1.62, 0.63, 21.45], [1.61, 10.39, 23.3], [1.64, 3.23, 23.34], [0.0, 2.58, 24.2], [0.0, 0.62, 24.2], [3.19, 0.01, 26.08], [3.3, 3.24, 26.19], [1.63, 2.54, 26.8], [1.57, 0.64, 27.0], [1.61, 5.03, 6.89], [1.61, 8.42, 6.56], [3.23, 7.81, 7.36], [3.23, 5.85, 7.49], [3.23, 5.19, 9.39], [3.23, 8.44, 9.32], [1.62, 7.83, 10.24], [1.61, 5.85, 10.27], [1.62, 5.2, 12.12], [1.62, 8.43, 12.12], [3.23, 7.8, 13.06], [3.23, 5.83, 13.06], [3.23, 5.2, 14.92], [3.23, 8.43, 14.92], [1.62, 7.8, 15.86], [1.62, 5.83, 15.86], [1.62, 5.2, 17.72], [1.62, 8.43, 17.72], [3.23, 7.8, 18.66], [3.23, 5.83, 18.66], [3.23, 5.2, 20.52], [3.23, 8.43, 20.52], [1.62, 7.8, 21.45], [1.62, 5.83, 21.45], [1.63, 5.21, 23.33], [1.62, 8.41, 23.32], [0.0, 7.8, 24.24], [6.45, 5.83, 24.22], [3.23, 5.22, 26.2], [3.21, 8.43, 26.1], [1.62, 7.54, 26.91], [1.56, 5.66, 26.97], [4.84, 10.23, 6.89], [4.84, 3.22, 6.56], [6.46, 2.61, 7.36], [6.46, 0.64, 7.49], [6.46, 10.4, 9.39], [6.46, 3.23, 9.32], [4.85, 2.62, 10.24], [4.85, 0.64, 10.27], [4.85, 0.0, 12.12], [4.85, 3.23, 12.12], [6.46, 2.6, 13.06], [6.46, 0.63, 13.06], [6.46, 0.0, 14.92], [6.46, 3.23, 14.92], [4.85, 2.6, 15.86], [4.85, 0.63, 15.86], [4.85, 0.0, 17.72], [4.85, 3.23, 17.72], [6.46, 2.6, 18.66], [6.46, 0.63, 18.66], [6.46, 0.0, 20.52], [6.46, 3.23, 20.52], [4.85, 2.6, 21.45], [4.85, 0.63, 21.45], [4.83, 0.01, 23.32], [4.85, 3.23, 23.32], [3.26, 2.61, 24.27], [3.2, 0.64, 24.21], [6.41, 0.01, 26.07], [6.46, 3.22, 26.09], [4.91, 2.53, 27.05], [4.8, 0.68, 26.82], [4.84, 5.03, 6.89], [4.84, 8.42, 6.56], [6.46, 7.81, 7.36], [6.46, 5.85, 7.49], [6.46, 5.19, 9.39], [6.46, 8.44, 9.32], [4.85, 7.83, 10.24], [4.85, 5.85, 10.27], [4.85, 5.2, 12.12], [4.85, 8.43, 12.12], [6.46, 7.8, 13.06], [6.46, 5.83, 13.06], [6.46, 5.2, 14.92], [6.46, 8.43, 14.92], [4.85, 7.8, 15.86], [4.85, 5.83, 15.86], [4.85, 5.2, 17.72], [4.85, 8.43, 17.72], [6.46, 7.8, 18.66], [6.46, 5.83, 18.66], [6.46, 5.2, 20.52], [6.46, 8.43, 20.52], [4.85, 7.8, 21.45], [4.85, 5.83, 21.45], [4.84, 5.21, 23.31], [4.85, 8.43, 23.32], [3.24, 7.78, 24.23], [3.25, 5.81, 24.29], [6.43, 5.19, 26.08], [0.06, 8.42, 26.13], [4.85, 7.95, 27.0], [4.87, 5.94, 27.03], [4.6, 5.12, 50.41], [2.2, 4.79, 51.04], [1.45, 6.75, 50.18], [5.77, 7.31, 50.69], [4.64, 1.35, 49.33], [2.49, 1.45, 49.9], [1.69, 3.37, 49.52], [5.96, 3.2, 49.47], [2.72, 8.23, 49.03], [4.89, 8.04, 48.88], [5.78, 9.99, 48.54], [1.66, 10.27, 48.46], [2.47, 4.13, 47.64], [4.83, 4.32, 47.71], [5.43, 6.58, 47.34], [1.58, 6.54, 47.32], [4.81, 0.58, 46.31], [2.22, 0.52, 46.31], [1.58, 2.76, 45.96], [5.71, 3.0, 45.99], [4.82, 7.33, 45.26], [2.5, 7.5, 45.11], [1.65, 9.48, 44.82], [5.95, 9.31, 44.71], [2.71, 3.86, 44.24], [4.88, 3.7, 44.14], [5.73, 5.67, 43.85], [1.59, 5.85, 43.7], [2.48, 10.17, 42.96], [4.81, 0.01, 42.99], [5.45, 2.24, 42.65], [1.58, 2.19, 42.64], [4.82, 6.64, 41.61], [2.22, 6.6, 41.6], [1.58, 8.82, 41.26], [5.71, 9.06, 41.29], [4.82, 2.99, 40.55], [2.5, 3.16, 40.41], [1.65, 5.14, 40.11], [5.95, 4.97, 40.01], [2.71, 9.92, 39.54], [4.88, 9.76, 39.43], [5.73, 1.33, 39.14], [1.59, 1.51, 38.99], [2.48, 5.83, 38.26], [4.81, 6.07, 38.28], [5.45, 8.3, 37.95], [1.58, 8.25, 37.94], [4.82, 2.3, 36.91], [2.22, 2.25, 36.9], [1.58, 4.48, 36.56], [5.71, 4.72, 36.59], [4.82, 9.05, 35.85], [2.5, 9.22, 35.7], [1.65, 0.79, 35.41], [5.95, 0.62, 35.31], [2.71, 5.58, 34.83], [4.88, 5.42, 34.73], [5.73, 7.39, 34.44], [1.59, 7.57, 34.29], [2.48, 1.49, 33.56], [4.81, 1.73, 33.58], [5.46, 3.93, 33.23], [1.6, 3.91, 33.23], [4.9, 8.41, 32.06], [2.29, 8.24, 32.24], [1.66, 0.08, 31.88], [5.78, 0.45, 31.98], [4.94, 4.39, 30.96], [2.6, 4.8, 30.93], [1.74, 6.79, 30.71], [6.08, 6.45, 30.78], [2.8, 1.28, 30.2], [4.92, 0.88, 30.05], [5.73, 2.81, 29.42], [1.43, 3.14, 29.96], [2.61, 7.73, 29.04], [5.38, 6.05, 28.8], [5.42, 9.43, 29.15], [1.43, 9.98, 28.93]], "relaxed_positions_A": [[1.61, 10.23, 6.89], [1.61, 3.22, 6.56], [3.23, 2.61, 7.36], [3.23, 0.64, 7.49], [3.23, 10.4, 9.39], [3.23, 3.23, 9.32], [1.62, 2.62, 10.24], [1.61, 0.64, 10.27], [1.62, 0.0, 12.12], [1.62, 3.23, 12.12], [3.23, 2.6, 13.06], [3.23, 0.63, 13.06], [3.23, 0.0, 14.92], [3.23, 3.23, 14.92], [1.62, 2.6, 15.86], [1.62, 0.63, 15.86], [1.62, 0.0, 17.72], [1.62, 3.23, 17.72], [3.23, 2.6, 18.66], [3.23, 0.63, 18.66], [3.23, 0.0, 20.52], [3.23, 3.23, 20.52], [1.62, 2.6, 21.45], [1.62, 0.63, 21.45], [1.61, 10.38, 23.3], [1.64, 3.23, 23.34], [0.0, 2.58, 24.21], [0.01, 0.62, 24.19], [3.19, 0.0, 26.09], [3.29, 3.24, 26.2], [1.63, 2.55, 26.83], [1.57, 0.64, 27.01], [1.61, 5.03, 6.89], [1.61, 8.42, 6.56], [3.23, 7.81, 7.36], [3.23, 5.85, 7.49], [3.23, 5.19, 9.39], [3.23, 8.44, 9.32], [1.62, 7.83, 10.24], [1.61, 5.85, 10.27], [1.62, 5.2, 12.12], [1.62, 8.43, 12.12], [3.23, 7.8, 13.06], [3.23, 5.83, 13.06], [3.23, 5.2, 14.92], [3.23, 8.43, 14.92], [1.62, 7.8, 15.86], [1.62, 5.83, 15.86], [1.62, 5.2, 17.72], [1.62, 8.43, 17.72], [3.23, 7.8, 18.66], [3.23, 5.83, 18.66], [3.23, 5.2, 20.52], [3.23, 8.43, 20.52], [1.62, 7.8, 21.45], [1.62, 5.83, 21.45], [1.63, 5.21, 23.33], [1.63, 8.41, 23.32], [0.0, 7.8, 24.23], [6.45, 5.83, 24.21], [3.25, 5.22, 26.2], [3.21, 8.43, 26.09], [1.61, 7.54, 26.9], [1.56, 5.66, 26.95], [4.84, 10.23, 6.89], [4.84, 3.22, 6.56], [6.46, 2.61, 7.36], [6.46, 0.64, 7.49], [6.46, 10.4, 9.39], [6.46, 3.23, 9.32], [4.85, 2.62, 10.24], [4.85, 0.64, 10.27], [4.85, 0.0, 12.12], [4.85, 3.23, 12.12], [6.46, 2.6, 13.06], [6.46, 0.63, 13.06], [6.46, 0.0, 14.92], [6.46, 3.23, 14.92], [4.85, 2.6, 15.86], [4.85, 0.63, 15.86], [4.85, 0.0, 17.72], [4.85, 3.23, 17.72], [6.46, 2.6, 18.66], [6.46, 0.63, 18.66], [6.46, 0.0, 20.52], [6.46, 3.23, 20.52], [4.85, 2.6, 21.45], [4.85, 0.63, 21.45], [4.82, 0.01, 23.32], [4.85, 3.23, 23.32], [3.26, 2.61, 24.28], [3.2, 0.64, 24.21], [6.41, 0.01, 26.07], [6.46, 3.21, 26.09], [4.91, 2.54, 27.07], [4.8, 0.69, 26.79], [4.84, 5.03, 6.89], [4.84, 8.42, 6.56], [6.46, 7.81, 7.36], [6.46, 5.85, 7.49], [6.46, 5.19, 9.39], [6.46, 8.44, 9.32], [4.85, 7.83, 10.24], [4.85, 5.85, 10.27], [4.85, 5.2, 12.12], [4.85, 8.43, 12.12], [6.46, 7.8, 13.06], [6.46, 5.83, 13.06], [6.46, 5.2, 14.92], [6.46, 8.43, 14.92], [4.85, 7.8, 15.86], [4.85, 5.83, 15.86], [4.85, 5.2, 17.72], [4.85, 8.43, 17.72], [6.46, 7.8, 18.66], [6.46, 5.83, 18.66], [6.46, 5.2, 20.52], [6.46, 8.43, 20.52], [4.85, 7.8, 21.45], [4.85, 5.83, 21.45], [4.84, 5.2, 23.31], [4.85, 8.43, 23.32], [3.24, 7.77, 24.23], [3.25, 5.81, 24.28], [6.43, 5.18, 26.07], [0.06, 8.42, 26.12], [4.85, 7.96, 27.01], [4.87, 5.95, 27.04], [4.61, 5.11, 50.42], [2.21, 4.79, 51.05], [1.47, 6.75, 50.19], [5.79, 7.31, 50.7], [4.65, 1.35, 49.34], [2.5, 1.44, 49.91], [1.7, 3.36, 49.53], [5.98, 3.19, 49.49], [2.74, 8.22, 49.04], [4.9, 8.03, 48.9], [5.79, 9.98, 48.55], [1.67, 10.26, 48.47], [2.48, 4.12, 47.65], [4.84, 4.31, 47.72], [5.44, 6.58, 47.36], [1.59, 6.54, 47.34], [4.82, 0.58, 46.32], [2.23, 0.52, 46.33], [1.59, 2.76, 45.98], [5.72, 2.99, 46.0], [4.83, 7.32, 45.27], [2.51, 7.49, 45.12], [1.66, 9.47, 44.83], [5.96, 9.3, 44.72], [2.73, 3.86, 44.25], [4.89, 3.69, 44.15], [5.74, 5.67, 43.86], [1.6, 5.85, 43.71], [2.49, 10.17, 42.98], [4.83, 0.0, 43.0], [5.47, 2.23, 42.66], [1.59, 2.18, 42.65], [4.83, 6.64, 41.62], [2.24, 6.59, 41.61], [1.59, 8.82, 41.27], [5.72, 9.06, 41.3], [4.83, 2.98, 40.57], [2.51, 3.15, 40.42], [1.66, 5.13, 40.13], [5.96, 4.96, 40.02], [2.73, 9.92, 39.55], [4.89, 9.75, 39.45], [5.74, 1.32, 39.16], [1.6, 1.5, 39.01], [2.49, 5.82, 38.27], [4.83, 6.06, 38.3], [5.47, 8.29, 37.96], [1.59, 8.24, 37.95], [4.83, 2.29, 36.92], [2.24, 2.25, 36.91], [1.59, 4.48, 36.57], [5.72, 4.71, 36.6], [4.83, 9.04, 35.87], [2.51, 9.21, 35.72], [1.66, 0.79, 35.43], [5.96, 0.62, 35.32], [2.73, 5.58, 34.85], [4.89, 5.41, 34.74], [5.74, 7.39, 34.46], [1.6, 7.57, 34.31], [2.49, 1.48, 33.57], [4.83, 1.72, 33.6], [5.48, 3.94, 33.24], [1.61, 3.91, 33.24], [4.89, 8.4, 32.12], [2.28, 8.24, 32.25], [1.64, 0.1, 31.89], [5.77, 0.44, 31.99], [4.94, 4.43, 30.98], [2.6, 4.8, 30.93], [1.74, 6.8, 30.72], [6.07, 6.47, 30.78], [2.79, 1.28, 30.2], [4.92, 0.87, 30.05], [5.71, 2.82, 29.43], [1.41, 3.14, 29.96], [2.6, 7.73, 29.04], [5.39, 6.04, 28.81], [5.42, 9.43, 29.13], [1.42, 9.98, 28.94]], "largest_force_eV_per_A": 0.048}, "notes_on_the_results": {"warnings": ["In the slab of Cu₂CdSiS₄, the elements' potentials have shifted from the bulk's by amounts that differ by 0.27 eV, and their mean places its edges.", "The joined cell has rearranged, moving an atom of Cu in Cu₂CdSiS₄ by 1.8 Å, and another search could end elsewhere.", "The crystals have begun to react or mix, and the values include that. These atoms have lost at least half of their shortest bonds to their own crystal, and are bonded to the other: 2 S of Cu₂CdSiS₄ (from Cu to Zn) and 1 Cu of Cu₂CdSiS₄ (from S to O)."]}, "run_times": ["structure search with the learned potential PET-MAD and D3 (208 atoms): 638 s on 16 vCPUs (AMD EPYC).", "r²SCAN+rVV10 potentials and edges of a bulk crystal in our DFT code, 2 runs (4 to 16 atoms): 4 to 8 s each on 16 vCPUs (AMD EPYC).", "HSE06 band edges of a bulk crystal in our DFT code, 2 runs (4 to 16 atoms): 13 to 22 s each on 16 vCPUs (AMD EPYC, Intel Xeon).", "r²SCAN+rVV10 relaxation of a slab in our DFT code, 3 runs (80 to 208 atoms): 69 to 816 s each on 16 vCPUs (AMD EPYC, Intel Xeon).", "r²SCAN+rVV10 single point of a slab in our DFT code, 3 runs (80 to 208 atoms): 63 to 352 s each on 16 vCPUs (AMD EPYC)."]}